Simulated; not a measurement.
{"formula": "Zr2At5Cl", "space_group": "Amm2", "property": "orbital make-up of the electronic states", "method": {"name": "r²SCAN+rVV10, with Löwdin's projections of the states", "program": "our DFT code", "known_error": "In our tests on 61 crystals, our DFT code and VASP agreed within 0.05 eV on a centre and 1 point on a share nine times in ten, but another choice of orbitals often changes a share by 10 to 60% of itself, and typically moves a centre by 0.1 eV, or by 0.3 for an early metal's d and 0.7 for a metal's p."}, "notes": ["Our DFT code projects the states on free atoms' orbitals, made orthogonal by Löwdin's method, and our own script averages over energy, so counts and shares are approximate.", "A shell's centre is the mean energy of the middle 80% of its filled states, over all its element's atoms, and its marks are the means around their 10% and 90% points. Its count includes its share of the bonds, so a formally empty shell has one too.", "Energies are from the valence-band top, and states are counted down to −17 eV. A shell may have gaps between its marks, so its centre is a mean and needn't be a level. Weight in a distant band can pull a mark far out, and the centre too.", "The shares of the highest filled and the lowest empty state are means over any states that are degenerate with them. Those within 0.3 eV can differ, since a flatter band nearby can outweigh that state.", "The rest of the states lies in shells that aren't named, such as most elements' outer s, or in no orbital, as between the atoms. Most metals' empty p shells aren't projected on, so their neighbours' counts and shares take in part of that weight.", "These states are calculated without spin–orbit coupling, which would split At 6p, and could mix or swap the make-up of the band edges.", "The remaining notes are on the crystal's structure and ground state.", "Nearly all the compounds of At from which the hull is built are copies of like elements' compounds, so a missing competing phase is likelier than usual.", "Spin–orbit coupling, left out unless a result names it, is strong in At. In our r²SCAN tests it raised four astatides' formation energies by 0.2 eV per At atom, lowered KAtF₄'s by as much, and narrowed the astatides' gaps by up to 0.9 eV.", "The ground state's two gaps alone don't show whether spin–orbit coupling has inverted the bands."], "caution": "The crystal's structure or ground state is in some doubt; see the notes after the results.", "structure": {"cell": {"a": 6.599, "b": 13.012, "c": 7.387}, "sites": [["Zr", "4c", 0.2686, 0, 0], ["At", "2a", 0, 0, 0.3306], ["At", "4d", 0, 0.1592, 0.8169], ["At", "4e", 0.5, 0.1729, 0.1629], ["Cl", "2b", 0.5, 0, 0.7236]], "relaxed_in": "r²SCAN+rVV10", "starting_structure": "a guess, made by putting other elements into another crystal's structure, with its cell estimated from like compounds, by learned potentials and a fit to DFT's volumes"}, "values": {"filled_shells": {"Zr 4d": {"electrons_per_atom": 2.8, "centre_eV": -3.3, "lower_mark_eV": -7.2, "upper_mark_eV": -0.5}, "At 6p": {"electrons_per_atom": 5.2, "centre_eV": -3.52, "lower_mark_eV": -4.9, "upper_mark_eV": -2.2}, "Cl 3p": {"electrons_per_atom": 5.4, "centre_eV": -5.57, "lower_mark_eV": -6.1, "upper_mark_eV": -3.9}}, "shares_within_0.3_eV_of_the_valence_band_top_percent": {"Zr 4d": 78, "At 6p": 17, "Cl 3p": 2, "the rest": 3}, "shares_within_0.3_eV_of_the_conduction_band_bottom_percent": {"Zr 4d": 78, "At 6p": 16, "Cl 3p": 2, "the rest": 5}, "shares_of_the_highest_filled_state_percent": {"Zr 4d": 77, "At 6p": 19, "Cl 3p": 1, "the rest": 3}, "shares_of_the_lowest_empty_state_percent": {"Zr 4d": 77, "At 6p": 16, "Cl 3p": 1, "the rest": 6}}, "ground_state": {"method": "r²SCAN+rVV10", "program": "our DFT code", "energy_above_hull_meV_per_atom": 13, "magnetic_order": "none"}, "notes_on_the_results": {"notes": ["The remaining notes are on the crystal's structure and ground state.", "In r²SCAN+rVV10, a gap as narrow as this crystal's is often half the real one, or less."]}, "run_times": {"this_property": ["Our DFT code, r²SCAN+rVV10 single point with density of states (8 atoms, 5×5×5 k-mesh, 9×9×9 k-mesh for the density of states): 59 s on 16 vCPUs (Intel Xeon)."]}}